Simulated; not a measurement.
{"material": "P-4m2 Si₃Ge(112) [diamond structure (110)] on Fm-3m CaF₂(110)", "family": "junctions of semiconductors and insulators", "design": {"substrate": "CaF2", "film": "Si3Ge", "fit": 1}, "method": "One abrupt interface between two stoichiometric slabs in vacuum, at 0 K, with the film strained to the substrate. Indices are on the axes of each space group's standard setting. Each crystal was relaxed beforehand in r²SCAN+rVV10 in VASP. The learned potential PET-MAD ranked its faces and endings, and with D3 chose the arrangement, and but for magnetic metals and some other magnets set the film's thinning and inner displacements and each slab's far face, which DFT holds as they are. r²SCAN+rVV10 in our DFT code (PAW, 480 eV, dipole correction) relaxed up to 6 Å on each side of the interface, and the same atoms of each slab alone, for up to three pairs of endings. The values are those of the pair with the highest work of separation less the cost of its two cuts, which is the potential's less what the bare slabs gain in DFT. Band edges are those of the unstrained bulk crystals in HSE06, plus any spin–orbit shift from r²SCAN in VASP, lined up by the atoms' potentials in each slab's middle, and followed to the interface along any field there.", "check_against_measurements": {"summary": "The valence offsets were compared with published measurements on 103 pairs, whatever face was measured, and the conduction offsets on 40, many of them derived from measured gaps. They were 0.91 and 0.93 eV off (root mean square). Half of the valence offsets were within 0.38 eV, but 19 missed by over 1 eV, and the worst by 3.9 eV. Sorted afterwards, those with a face that is said to be made neutral by a partly filled plane, or with a warning of a field, did no better than predicting no change, and those with a gap of over 6 eV were about 1.2 eV off. The work and the dipole are unchecked. About a fifth of the library was added after this comparison: most of its magnets, ordered alloys and semimetals, every crystal of over 24 atoms, and those with Pr, Nd or a noble gas.", "properties": {"valence offset": {"bar": "missed, with a mean error in a change of 0.92 eV, against a bar of 0.35 and 1.76 for predicting no change", "least_change_taken_as_resolved": "0.95 eV"}, "conduction offset": {"bar": "missed, with a mean error in a change of 0.70 eV, against a bar of 0.35 and 1.42 for predicting no change", "least_change_taken_as_resolved": "0.95 eV"}}}, "known_limit": "Our DFT code often warns that a k-mesh, which is shifted off Γ, lacks the crystal's symmetry. For 107 bulk crystals with that warning, the HSE06 gaps were within 0.1 eV of VASP's. Its effect on the slabs is untested.", "warnings": ["Si₃Ge is a small ordered cell, which stands for a crystal whose mixed atoms are usually disordered. Its gap and band edges may differ from a random one's by a few tenths of an eV.", "Nothing tests how far the two crystals would react in time, or whether this interface could be grown. Other faces, endings or oxygen contents can give very different values."], "caution": "Some of these results are doubtful; see the notes after them.", "substrate": {"formula": "CaF2", "space_group": "Fm-3m", "lattice_lengths_A": [5.427, 5.427, 5.427], "face": "(110)", "cells_in_the_ending": 1, "outer_planes_before_relaxing": "CaF₂, CaF₂ at 1.9 Å", "on_the_relaxed_bare_face": "each element's outermost atom lies at a depth of 0.0 Å for F and 0.2 Å for Ca", "hse06_gap_eV": 9.49, "r2scan_rvv10_gap_without_spin_orbit_coupling_eV": 7.94, "spin_orbit_coupling_included": false, "bare_ionisation_energy_eV": 8.77, "bare_electron_affinity_eV": -0.72}, "film": {"formula": "Si3Ge", "space_group": "P-4m2", "lattice_lengths_A": [3.868, 3.868, 5.496], "face": "(112)", "cells_in_the_ending": 1, "outer_planes_before_relaxing": "Si₃Ge, Si₃Ge at 2.0 Å", "on_the_relaxed_bare_face": "each element's outermost atom lies at a depth of 0.0 Å for Ge and 0.3 Å for Si", "note": "The lattice lengths are the unstrained crystal's, and the bare levels the strained film's.", "hse06_gap_eV": 0.82, "r2scan_rvv10_gap_without_spin_orbit_coupling_eV": 0.47, "spin_orbit_coupling_included": true, "bare_ionisation_energy_eV": 5.24, "bare_electron_affinity_eV": 4.42}, "fit": "1 cell of Si₃Ge(112) on 2 of CaF₂(110), with [1-10] along [001], in 41.6 Å² and 112 atoms; the film is strained by −0.8% and −1.0% in the plane and +0.6% along its normal", "values": {"valence_offset_eV": 6.91, "conduction_offset_eV": -1.76, "work_of_separation_J_per_m2": 0.85, "shortest_distance_across_A": 1.79, "interface_dipole_eV": 3.37, "alignment": "straddling (type I), with the lower conduction edge in Si₃Ge and the higher valence edge in Si₃Ge"}, "standard_errors": {}, "definitions": {"valence_offset_eV": "The film's valence edge less the substrate's.", "conduction_offset_eV": "The film's conduction edge less the substrate's.", "work_of_separation_J_per_m2": "The energy to part the interface into two relaxed slabs, with the film still strained.", "shortest_distance_across_A": "The shortest distance between an atom of the substrate and one of the film.", "interface_dipole_eV": "How far joining raises the film's levels against the substrate's, from where a common vacuum level puts them."}, "search": ["the learned potential PET-MAD, with D3's dispersion, relaxed 32 placings, and has a work of separation of 1.15 J/m² for this one", "CaF₂ ends, before relaxing and in one cell of its face, in CaF₂, CaF₂ at 1.9 Å", "Si₃Ge ends, before relaxing and in one cell of its face, in Si₃Ge, Si₃Ge at 2.0 Å", "Si₃Ge's indices are on its ordered cell's axes, and its (112) is the (110) face of its parent diamond structure", "the far face of Si₃Ge, away from the interface, is capped with hydrogen, which the count of atoms includes"], "other_endings": [], "bonding": "shortest distance across 1.79 Å (Si–F, the film's atom first); contacts within 1.17 times their covalent radii and 0.7 Å of both atoms' shortest: Si–F 4.8 per nm² at 1.79–1.80 Å, Ge–Ca 2.4 per nm² at 2.96 Å, Si–Ca 2.4 per nm² at 2.99 Å", "structure": {"cell_A": [[0.0, 5.427, 0.0], [-7.675, 0.0, 0.0], [0.0, 0.0, 56.0]], "symbols": "Ca F F Ca F F Ca F F Ca F F Ca F F Ca F F Ca F F Ca F F Ca F F Ca F F Ca F F Ca F F Ca F F Ca F F Ca F F Ca F F Ca F F Ca F F Ca F F Ca F F Si Ge Si Si Si Ge Si Si Si Ge Si Si Si Ge Si Si Si Ge Si Si Si Ge Si Si Si Ge Si Si Si Ge Si Si Si Ge Si Si Si Ge Si Si Si Ge Si Si Si Ge Si Si H H H H", "substrate_atoms": 60, "positions_from_the_learned_potential_A": [[-1.92, 2.71, 6.9], [-3.83, 4.0, 6.72], [-3.83, 1.43, 6.71], [-3.84, 5.43, 8.57], [-1.92, 1.35, 8.67], [-1.92, 4.08, 8.67], [-1.92, 2.71, 10.59], [-3.84, 4.07, 10.56], [-3.84, 1.35, 10.56], [-3.84, 0.0, 12.49], [-1.92, 1.36, 12.49], [-1.92, 4.07, 12.49], [-1.92, 2.71, 14.4], [-3.84, 4.07, 14.4], [-3.84, 1.36, 14.4], [-3.84, 0.0, 16.32], [-1.92, 1.36, 16.32], [-1.92, 4.07, 16.32], [-1.92, 2.71, 18.24], [-3.84, 4.07, 18.24], [-3.84, 1.36, 18.24], [-3.84, 5.42, 20.1], [-1.92, 1.36, 20.32], [-1.92, 4.09, 20.15], [-1.92, 2.84, 22.07], [-3.84, 4.17, 22.03], [-3.84, 1.51, 22.61], [-3.84, 5.25, 24.18], [-1.93, 1.02, 25.3], [-1.91, 4.23, 23.81], [-5.75, 2.71, 6.9], [-7.67, 4.0, 6.72], [-7.67, 1.43, 6.71], [-7.67, 5.43, 8.57], [-5.75, 1.35, 8.67], [-5.75, 4.08, 8.67], [-5.76, 2.71, 10.59], [-7.67, 4.07, 10.56], [-7.67, 1.35, 10.56], [0.0, 0.0, 12.49], [-5.76, 1.36, 12.49], [-5.76, 4.07, 12.49], [-5.76, 2.71, 14.4], [0.0, 4.07, 14.4], [-7.67, 1.36, 14.4], [-7.67, 0.0, 16.32], [-5.76, 1.36, 16.32], [-5.76, 4.07, 16.32], [-5.76, 2.71, 18.24], [-7.67, 4.07, 18.24], [0.0, 1.36, 18.24], [-7.67, 5.42, 20.1], [-5.75, 1.36, 20.32], [-5.75, 4.08, 20.15], [-5.75, 2.84, 22.07], [-7.67, 4.17, 22.02], [-0.0, 1.51, 22.58], [-7.67, 5.28, 24.16], [-5.74, 1.06, 25.28], [-5.76, 4.22, 23.82], [-3.9, 4.55, 48.08], [-1.94, 0.44, 48.06], [-5.81, 0.45, 48.05], [-0.01, 4.5, 48.05], [-5.82, 1.81, 46.15], [-3.87, 3.17, 46.14], [-0.04, 3.17, 46.12], [-1.93, 1.79, 46.11], [-0.07, 4.52, 44.2], [-5.79, 0.44, 44.19], [-1.96, 0.46, 44.18], [-3.85, 4.5, 44.16], [-1.99, 1.81, 42.25], [-0.04, 3.16, 42.25], [-3.89, 3.17, 42.23], [-5.77, 1.78, 42.22], [-3.9, 4.52, 40.3], [-1.95, 0.44, 40.3], [-5.8, 0.46, 40.28], [-0.01, 4.49, 40.27], [-5.81, 1.81, 38.36], [-3.86, 3.16, 38.35], [-0.03, 3.17, 38.33], [-1.92, 1.78, 38.32], [-0.05, 4.52, 36.41], [-5.77, 0.44, 36.4], [-1.94, 0.46, 36.38], [-3.83, 4.49, 36.38], [-1.96, 1.81, 34.46], [-0.0, 3.16, 34.45], [-3.85, 3.17, 34.43], [-5.74, 1.78, 34.43], [-3.87, 4.52, 32.51], [-1.91, 0.44, 32.5], [-5.76, 0.46, 32.48], [-7.65, 4.49, 32.48], [-5.78, 1.79, 30.55], [-3.84, 3.17, 30.54], [-7.67, 3.16, 30.55], [-1.9, 1.8, 30.52], [-0.02, 4.47, 28.59], [-5.77, 0.44, 28.58], [-1.91, 0.44, 28.6], [-3.81, 4.51, 28.56], [-1.91, 1.97, 26.78], [-0.01, 3.36, 26.49], [-3.82, 3.3, 26.56], [-5.75, 2.01, 26.76], [-3.9, 3.65, 49.27], [-1.91, 1.37, 49.29], [-5.84, 1.32, 49.26], [-7.67, 3.61, 49.25]], "relaxed_positions_A": [[-1.92, 2.71, 6.9], [-3.83, 4.0, 6.72], [-3.83, 1.43, 6.71], [-3.84, 5.43, 8.57], [-1.92, 1.35, 8.67], [-1.92, 4.08, 8.67], [-1.92, 2.71, 10.59], [-3.84, 4.07, 10.56], [-3.84, 1.35, 10.56], [-3.84, 0.0, 12.49], [-1.92, 1.36, 12.49], [-1.92, 4.07, 12.49], [-1.92, 2.71, 14.4], [-3.84, 4.07, 14.4], [-3.84, 1.36, 14.4], [-3.84, 0.0, 16.32], [-1.92, 1.36, 16.32], [-1.92, 4.07, 16.32], [-1.92, 2.71, 18.24], [-3.84, 4.07, 18.24], [-3.84, 1.36, 18.24], [-3.84, 5.42, 20.18], [-1.92, 1.37, 20.2], [-1.92, 4.09, 20.1], [-1.92, 2.76, 22.03], [-3.84, 3.96, 21.91], [-3.84, 1.31, 22.31], [-3.84, 5.25, 24.11], [-1.94, 1.0, 25.07], [-1.91, 4.39, 23.52], [-5.75, 2.71, 6.9], [-7.67, 4.0, 6.72], [-7.67, 1.43, 6.71], [-7.67, 5.43, 8.57], [-5.75, 1.35, 8.67], [-5.75, 4.08, 8.67], [-5.76, 2.71, 10.59], [-7.67, 4.07, 10.56], [-7.67, 1.35, 10.56], [0.0, 0.0, 12.49], [-5.76, 1.36, 12.49], [-5.76, 4.07, 12.49], [-5.76, 2.71, 14.4], [0.0, 4.07, 14.4], [-7.67, 1.36, 14.4], [-7.67, 0.0, 16.32], [-5.76, 1.36, 16.32], [-5.76, 4.07, 16.32], [-5.76, 2.71, 18.24], [-7.67, 4.07, 18.24], [0.0, 1.36, 18.24], [-7.67, 5.42, 20.17], [-5.76, 1.37, 20.2], [-5.75, 4.09, 20.1], [-5.76, 2.76, 22.03], [-7.67, 3.96, 21.89], [-0.0, 1.32, 22.31], [-7.67, 5.28, 24.12], [-5.74, 1.05, 25.04], [-5.76, 4.35, 23.56], [-3.89, 4.49, 47.87], [-1.93, 0.38, 47.85], [-5.8, 0.39, 47.84], [-0.01, 4.43, 47.83], [-5.81, 1.75, 45.93], [-3.86, 3.11, 45.93], [-0.04, 3.1, 45.9], [-1.93, 1.73, 45.9], [-0.06, 4.46, 43.99], [-5.79, 0.38, 43.98], [-1.96, 0.39, 43.96], [-3.85, 4.44, 43.95], [-1.99, 1.74, 42.04], [-0.03, 3.09, 42.03], [-3.89, 3.11, 42.02], [-5.77, 1.72, 42.01], [-3.9, 4.46, 40.09], [-1.94, 0.38, 40.08], [-5.8, 0.39, 40.07], [-0.01, 4.43, 40.06], [-5.81, 1.74, 38.14], [-3.85, 3.09, 38.13], [-0.03, 3.11, 38.12], [-1.92, 1.72, 38.11], [-0.04, 4.46, 36.19], [-5.76, 0.38, 36.19], [-1.94, 0.39, 36.17], [-3.82, 4.43, 36.16], [-1.95, 1.74, 34.24], [0.0, 3.09, 34.24], [-3.85, 3.11, 34.22], [-5.73, 1.72, 34.21], [-3.86, 4.46, 32.29], [-1.91, 0.38, 32.29], [-5.76, 0.39, 32.27], [-7.64, 4.43, 32.26], [-5.78, 1.73, 30.34], [-3.84, 3.11, 30.33], [-7.67, 3.1, 30.32], [-1.9, 1.73, 30.32], [-0.02, 4.43, 28.38], [-5.76, 0.38, 28.36], [-1.91, 0.37, 28.39], [-3.82, 4.44, 28.35], [-1.93, 1.91, 26.61], [-0.02, 3.27, 26.28], [-3.82, 3.24, 26.33], [-5.74, 1.96, 26.58], [-3.89, 3.59, 49.06], [-1.9, 1.3, 49.08], [-5.84, 1.26, 49.05], [-7.67, 3.54, 49.04]], "largest_force_eV_per_A": 0.063}, "notes_on_the_results": {"warnings": ["Alone, the slab of Si₃Ge has states deep in its gap, as a face that isn't fully reconstructed does. Its bare levels, the dipole and the work may therefore be far from a real surface's, and so may the line-up where the crystals hardly bond."]}, "run_times": ["structure search with the learned potential PET-MAD and D3 (112 atoms): 195 s on 16 vCPUs (AMD EPYC).", "r²SCAN+rVV10 potentials and edges of a bulk crystal in our DFT code, 2 runs (3 to 4 atoms): 4 to 9 s each on 16 vCPUs (AMD EPYC, Intel Xeon).", "HSE06 band edges of a bulk crystal in our DFT code, 2 runs (3 to 4 atoms): 5 to 7 s each on 16 vCPUs (AMD EPYC, Intel Xeon).", "r²SCAN+rVV10 relaxation of a slab in our DFT code (112 atoms): 666 s on 16 vCPUs (AMD EPYC).", "r²SCAN+rVV10 single point of a slab in our DFT code, 3 runs (52 to 112 atoms): 35 to 210 s each on 16 vCPUs (AMD EPYC, Intel Xeon).", "r²SCAN+rVV10 relaxation of a slab in our DFT code, 2 runs (52 to 60 atoms): 43 to 176 s each on 16 vCPUs (AMD EPYC, Intel Xeon)."]}